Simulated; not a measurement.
{"formula": "HgBePO4", "space_group": "Pna2_1", "property": "orbital make-up of the electronic states", "method": {"name": "r²SCAN, with Löwdin's projections of the states", "program": "our DFT code", "known_error": "In our tests on 61 crystals, our DFT code and VASP agreed within 0.05 eV on a centre and 1 point on a share nine times in ten, but another choice of orbitals often changes a share by 10 to 60% of itself, and typically moves a centre by 0.1 eV, or by 0.3 for an early metal's d and 0.7 for a metal's p."}, "notes": ["Our DFT code projects the states on free atoms' orbitals, made orthogonal by Löwdin's method, and our own script averages over energy, so counts and shares are approximate.", "A shell's centre is the mean energy of the middle 80% of its filled states, over all its element's atoms, and its marks are the means around their 10% and 90% points. Its count includes its share of the bonds, so a formally empty shell has one too.", "What a shell has below the lowest energy that is counted, as in the 2s bands of N, O and F, is left out, so its count can be short.", "Energies are from the Fermi level, and states are counted down to −12 eV, or −17 for Hg 5d. A shell may have gaps between its marks, so its centre is a mean and needn't be a level. Weight in a distant band can pull a mark far out, and the centre too.", "Densities of states are of both spins, and are converged to about 5%, except beside narrow peaks and in dips. Those at the Fermi level are averaged over about 0.1 eV, so beside a steep edge they take in its tail.", "These states are calculated without spin–orbit coupling, which would split Hg 5d."], "caution": "Some of these results are doubtful; see the notes after them.", "structure": {"cell": {"a": 9.58, "b": 7.636, "c": 4.663}, "sites": [["Hg", "4a", 0.0703, 0.0566, 0], ["Be", "4a", 0.1303, 0.3608, 0.4882], ["P", "4a", 0.1682, 0.5669, 0.985], ["O", "4a", 0.0337, 0.6704, 0.9379], ["O", "4a", 0.1682, 0.3941, 0.8179], ["O", "4a", 0.1906, 0.5254, 0.3055], ["O", "4a", 0.2071, 0.18, 0.3845]], "relaxed_in": "r²SCAN", "starting_structure": "a guess, made by putting other elements into another crystal's structure, and relaxing or resizing it with learned potentials"}, "values": {"filled_shells": {"Hg 5d": {"electrons_per_atom": 9.9, "centre_eV": -5.99, "lower_mark_eV": -7.0, "upper_mark_eV": -4.8}, "P 3p": {"electrons_per_atom": 1.1, "centre_eV": -6.52, "lower_mark_eV": -7.8, "upper_mark_eV": -3.8}, "O 2p": {"electrons_per_atom": 5.0, "centre_eV": -4.16, "lower_mark_eV": -7.9, "upper_mark_eV": -1.8}}, "states_at_the_fermi_level_per_eV_per_atom": 0.037, "mean_states_per_eV_per_atom_in_ranges_from_the_fermi_level": {"−1.5 to 0 eV": 0.1, "−0.3 to 0 eV": 0.047, "0 to 0.3 eV": 0.054, "0 to 1.5 eV": 0.045}, "shares_at_the_fermi_level_percent": {"O 2p": 29, "Hg 5d": 5, "P 3p": 1, "the rest": 66}, "states_at_the_fermi_level_per_eV_per_atom_of_its_element": {"Hg 5d": 0.012, "P 3p": 0.001, "O 2p": 0.019}}, "ground_state": {"method": "r²SCAN", "program": "our DFT code", "energy_above_hull_meV_per_atom": 6, "magnetic_order": "none"}, "notes_on_the_results": {"notes": ["Within 1.5 eV of the Fermi level the density of states, per eV and atom and averaged over about 0.1 eV, is highest (0.53) at the lower end of that range. Within 1.5 eV of the Fermi level it is lowest (0.024) at −0.05 eV.", "The rest of the states lies in shells that aren't named, such as most elements' outer s, or in no orbital, as between the atoms. At the Fermi level it is so large that the named shells are a poor description. Most metals' empty p shells aren't projected on, so their neighbours' counts and shares take in part of that weight.", "The remaining notes are on the crystal's structure and ground state.", "The ground state's bands, in r²SCAN, touch or overlap only slightly, and that functional can close a real gap."]}, "run_times": {"this_property": ["Our DFT code, r²SCAN single point with density of states (28 atoms, 160 k-points, 882-point k-mesh for the density of states): 3.1 min on 16 vCPUs (Intel Xeon)."]}}